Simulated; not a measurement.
{"series": "Paramagnetic pairs with Y on a site of Zr in zircon, ZrSiO₄, at the charge 0", "what_changes": "its partner (a small v is a vacancy)", "about": "These values are gathered from the members' own records, and the series may have further members that aren't given here. A pair of members is compared in the methods that have both. The methods disagree on it if two put it in opposite orders, each by more than any stated margin, and it's otherwise too close to tell if one is within that margin. Signs are counted likewise. A percentage is null where the mean size is within the margin. Agreement between methods doesn't show that they're right.", "quantities": [{"quantity": "the principal hyperfine coupling of ¹⁷O, for the shell and along the axis where it's largest in HSE06, in MHz", "methods_and_checks": ["These are calculated by DFT in VASP, in HSE06, a dielectric-dependent PBE0, r²SCAN and PBEsol, all at HSE06's static structure, with no spin–orbit coupling. Even in the hybrids, a small isotropic part can be off by tens of per cent or more for that reason, as each record's tests on radicals show. Each cell has one k-point. For the same spin density a coupling goes as 1/S. Against measured couplings, HSE06's median error in size was 7% for nuclei other than transition-metal guests' own, which passed our check, and 39% for those, which missed it: d³ and d⁵ ions were too small, and the d⁷ and d⁸ ions of Co, Ni and Cu too large."], "members": [{"member": "La_Zr, S = 1", "note": "a small coupling of Zr is rough", "HSE06": -122.0, "DD-PBE0": -123.0, "r²SCAN": -122.0, "PBEsol": -83.1}, {"member": "N_O, S = 1", "note": "a small coupling of Zr is rough", "HSE06": -19.7, "DD-PBE0": -19.6, "r²SCAN": -23.0, "PBEsol": -21.5}, {"member": "Y_Zr, S = 1", "note": "another state is close; a small coupling of Zr is rough", "HSE06": -141.0, "DD-PBE0": -143.0, "r²SCAN": -128.0, "PBEsol": -77.4}, {"member": "v_O, S = 1/2", "note": "a small coupling of Zr is rough; never the lowest charge", "HSE06": -82.5, "DD-PBE0": -82.8, "r²SCAN": -86.0, "PBEsol": -75.2}], "agreement": {"margin": 1.0, "all methods": {"on_each_member's_sign": {"agree": 4, "disagree": 0}, "on_each_pair's_order": {"agree": 5, "disagree": 1}}, "DD-PBE0 against HSE06": {"on_each_member's_sign": {"agree": 4, "disagree": 0}, "on_each_pair's_order": {"agree": 6, "disagree": 0}, "mean_difference": -0.8, "mean_absolute_difference_as_percent_of_the_mean_size": 0.9, "mean_absolute_difference_in_changes_between_members_as_percent_of_their_mean_size": 1.7}, "r²SCAN against HSE06": {"on_each_member's_sign": {"agree": 4, "disagree": 0}, "on_each_pair's_order": {"agree": 6, "disagree": 0}, "mean_difference": 1.55, "mean_absolute_difference_as_percent_of_the_mean_size": 5.4, "mean_absolute_difference_in_changes_between_members_as_percent_of_their_mean_size": 13.1}, "PBEsol against HSE06": {"on_each_member's_sign": {"agree": 4, "disagree": 0}, "on_each_pair's_order": {"agree": 5, "disagree": 1}, "mean_difference": 27.0, "mean_absolute_difference_as_percent_of_the_mean_size": 30.6, "mean_absolute_difference_in_changes_between_members_as_percent_of_their_mean_size": 56.5}}}, {"quantity": "the principal hyperfine coupling of ²⁹Si, for the shell and along the axis where it's largest in HSE06, in MHz", "methods_and_checks": ["These are calculated by DFT in VASP, in HSE06, a dielectric-dependent PBE0, r²SCAN and PBEsol, all at HSE06's static structure, with no spin–orbit coupling. Even in the hybrids, a small isotropic part can be off by tens of per cent or more for that reason, as each record's tests on radicals show. Each cell has one k-point. For the same spin density a coupling goes as 1/S. Against measured couplings, HSE06's median error in size was 7% for nuclei other than transition-metal guests' own, which passed our check, and 39% for those, which missed it: d³ and d⁵ ions were too small, and the d⁷ and d⁸ ions of Co, Ni and Cu too large."], "members": [{"member": "La_Zr, S = 1", "note": "a small coupling of Zr is rough", "HSE06": 16.0, "DD-PBE0": 16.3, "r²SCAN": 13.2, "PBEsol": 10.5}, {"member": "N_O, S = 1", "note": "a small coupling of Zr is rough", "HSE06": 25.5, "DD-PBE0": 25.5, "r²SCAN": 27.7, "PBEsol": 24.2}, {"member": "Y_Zr, S = 1", "note": "another state is close; a small coupling of Zr is rough", "HSE06": 15.5, "DD-PBE0": 15.6, "r²SCAN": 14.5, "PBEsol": 11.1}, {"member": "v_O, S = 1/2", "note": "a small coupling of Zr is rough; never the lowest charge", "HSE06": -623.0, "DD-PBE0": -624.0, "r²SCAN": -641.0, "PBEsol": -580.0}], "agreement": {"margin": 1.0, "all methods": {"on_each_member's_sign": {"agree": 4, "disagree": 0}, "on_each_pair's_order": {"agree": 5, "disagree": 0, "too_close_to_tell": 1}}, "DD-PBE0 against HSE06": {"on_each_member's_sign": {"agree": 4, "disagree": 0}, "on_each_pair's_order": {"agree": 5, "disagree": 0, "too_close_to_tell": 1}, "mean_difference": -0.15, "mean_absolute_difference_as_percent_of_the_mean_size": 0.2, "mean_absolute_difference_in_changes_between_members_as_percent_of_their_mean_size": 0.2}, "r²SCAN against HSE06": {"on_each_member's_sign": {"agree": 4, "disagree": 0}, "on_each_pair's_order": {"agree": 5, "disagree": 0, "too_close_to_tell": 1}, "mean_difference": -4.9, "mean_absolute_difference_as_percent_of_the_mean_size": 3.5, "mean_absolute_difference_in_changes_between_members_as_percent_of_their_mean_size": 3.2}, "PBEsol against HSE06": {"on_each_member's_sign": {"agree": 4, "disagree": 0}, "on_each_pair's_order": {"agree": 5, "disagree": 0, "too_close_to_tell": 1}, "mean_difference": 7.95, "mean_absolute_difference_as_percent_of_the_mean_size": 8.0, "mean_absolute_difference_in_changes_between_members_as_percent_of_their_mean_size": 7.6}}}, {"quantity": "the principal hyperfine coupling of ⁹¹Zr, for the shell and along the axis where it's largest in HSE06, in MHz", "methods_and_checks": ["These are calculated by DFT in VASP, in HSE06, a dielectric-dependent PBE0, r²SCAN and PBEsol, all at HSE06's static structure, with no spin–orbit coupling. Even in the hybrids, a small isotropic part can be off by tens of per cent or more for that reason, as each record's tests on radicals show. Each cell has one k-point. For the same spin density a coupling goes as 1/S. Against measured couplings, HSE06's median error in size was 7% for nuclei other than transition-metal guests' own, which passed our check, and 39% for those, which missed it: d³ and d⁵ ions were too small, and the d⁷ and d⁸ ions of Co, Ni and Cu too large."], "members": [{"member": "La_Zr, S = 1", "note": "a small coupling of Zr is rough", "HSE06": 5.88, "DD-PBE0": 6.01, "r²SCAN": 4.8, "PBEsol": 4.14}, {"member": "N_O, S = 1", "note": "a small coupling of Zr is rough", "HSE06": 11.0, "DD-PBE0": 10.6, "r²SCAN": 11.6, "PBEsol": 9.03}, {"member": "Y_Zr, S = 1", "note": "another state is close; a small coupling of Zr is rough", "HSE06": 0.94, "DD-PBE0": 0.93, "r²SCAN": 0.75, "PBEsol": 0.94}, {"member": "v_O, S = 1/2", "note": "a small coupling of Zr is rough; never the lowest charge", "HSE06": -20.5, "DD-PBE0": -20.4, "r²SCAN": -19.6, "PBEsol": -22.3}], "agreement": {"margin": 1.0, "all methods": {"on_each_member's_sign": {"agree": 3, "disagree": 0, "too_close_to_tell": 1}, "on_each_pair's_order": {"agree": 6, "disagree": 0}}, "DD-PBE0 against HSE06": {"on_each_member's_sign": {"agree": 3, "disagree": 0, "too_close_to_tell": 1}, "on_each_pair's_order": {"agree": 6, "disagree": 0}, "mean_difference": -0.045, "mean_absolute_difference_as_percent_of_the_mean_size": 1.7, "mean_absolute_difference_in_changes_between_members_as_percent_of_their_mean_size": 1.7}, "r²SCAN against HSE06": {"on_each_member's_sign": {"agree": 3, "disagree": 0, "too_close_to_tell": 1}, "on_each_pair's_order": {"agree": 6, "disagree": 0}, "mean_difference": 0.0575, "mean_absolute_difference_as_percent_of_the_mean_size": 7.2, "mean_absolute_difference_in_changes_between_members_as_percent_of_their_mean_size": 6.8}, "PBEsol against HSE06": {"on_each_member's_sign": {"agree": 3, "disagree": 0, "too_close_to_tell": 1}, "on_each_pair's_order": {"agree": 6, "disagree": 0}, "mean_difference": -1.38, "mean_absolute_difference_as_percent_of_the_mean_size": 14.4, "mean_absolute_difference_in_changes_between_members_as_percent_of_their_mean_size": 6.0}}}]}